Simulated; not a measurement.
{"material": "Fm-3m PbSe(110) on I4/mmm Bi₂O₂Te(103)", "family": "junctions of semiconductors and insulators", "design": {"substrate": "Bi2O2Te", "film": "PbSe", "fit": 1}, "method": "One abrupt interface between two stoichiometric slabs in vacuum, at 0 K, with the film strained to the substrate. Indices are on the axes of each space group's standard setting. Each crystal was relaxed beforehand in r²SCAN+rVV10 in VASP. The learned potential PET-MAD ranked its faces and endings, and with D3 chose the arrangement, and but for magnetic metals and some other magnets set the film's thinning and inner displacements and each slab's far face, which DFT holds as they are. r²SCAN+rVV10 in our DFT code (PAW, 480 eV, dipole correction) relaxed up to 6 Å on each side of the interface, and the same atoms of each slab alone, for up to three pairs of endings. The values are those of the pair with the highest work of separation less the cost of its two cuts, which is the potential's less what the bare slabs gain in DFT. Band edges are those of the unstrained bulk crystals in HSE06, plus any spin–orbit shift, lined up by the atoms' potentials in each slab's middle, and followed to the interface along any field there. The spin–orbit shifts of Bi₂O₂Te and PbSe are HSE06's own, on that build. They're how far the whole zone's edges move, against the mean potential, when the coupling is turned on.", "check_against_measurements": {"summary": "The valence offsets were compared with published measurements on 103 pairs, whatever face was measured, and the conduction offsets on 40, many of them derived from measured gaps. They were 0.91 and 0.93 eV off (root mean square). Half of the valence offsets were within 0.38 eV, but 19 missed by over 1 eV, and the worst by 3.9 eV. Sorted afterwards, those with a face that is said to be made neutral by a partly filled plane, or with a warning of a field, did no better than predicting no change, and those with a gap of over 6 eV were about 1.2 eV off. The work and the dipole are unchecked. About a fifth of the library was added after this comparison: most of its magnets, ordered alloys and semimetals, every crystal of over 24 atoms, and those with Pr, Nd or a noble gas.", "properties": {"valence offset": {"bar": "missed, with a mean error in a change of 0.92 eV, against a bar of 0.35 and 1.76 for predicting no change", "least_change_taken_as_resolved": "0.95 eV"}, "conduction offset": {"bar": "missed, with a mean error in a change of 0.70 eV, against a bar of 0.35 and 1.42 for predicting no change", "least_change_taken_as_resolved": "0.95 eV"}}}, "known_limit": "Our DFT code often warns that a k-mesh, which is shifted off Γ, lacks the crystal's symmetry. For 107 bulk crystals with that warning, the HSE06 gaps were within 0.1 eV of VASP's. Its effect on the slabs is untested.", "warnings": ["Nothing tests how far the two crystals would react in time, or whether this interface could be grown. Other faces, endings or oxygen contents can give very different values."], "caution": "Some of these results are doubtful; see the notes after them.", "substrate": {"formula": "Bi2O2Te", "space_group": "I4/mmm", "lattice_lengths_A": [3.98, 3.98, 12.696], "face": "(103)", "cells_in_the_ending": 1, "outer_planes_before_relaxing": "O, Bi₂Te at 0.7 Å, O at 1.4 Å, O at 2.9 Å", "on_the_relaxed_bare_face": "each element's outermost atom lies at a depth of 0.0 Å for O, 0.6 Å for Bi and 0.7 Å for Te", "hse06_gap_eV": 0.1, "r2scan_rvv10_gap_without_spin_orbit_coupling_eV": 0.18, "spin_orbit_coupling_included": true, "bare_ionisation_energy_eV": 4.7, "bare_electron_affinity_eV": 4.61}, "film": {"formula": "PbSe", "space_group": "Fm-3m", "lattice_lengths_A": [6.145, 6.145, 6.145], "face": "(110)", "cells_in_the_ending": 1, "outer_planes_before_relaxing": "PbSe, PbSe at 2.2 Å", "on_the_relaxed_bare_face": "each element's outermost atom lies at a depth of 0.0 Å for Se and 0.0 Å for Pb", "note": "The lattice lengths are the unstrained crystal's, and the bare levels the strained film's.", "hse06_gap_eV": 0.15, "r2scan_rvv10_gap_without_spin_orbit_coupling_eV": 0.57, "spin_orbit_coupling_included": true, "bare_ionisation_energy_eV": 4.56, "bare_electron_affinity_eV": 4.41}, "fit": "4 cells of PbSe(110) on 3 of Bi₂O₂Te(103), with [1-11] along [3-3-1], in 104.0 Å² and 208 atoms; the film is strained by +0.3% and −2.9% in the plane and +0.5% along its normal", "values": {"valence_offset_eV": null, "conduction_offset_eV": null, "work_of_separation_J_per_m2": 0.62, "shortest_distance_across_A": 2.36, "interface_dipole_eV": null, "alignment": null}, "standard_errors": {"valence_offset_eV": null, "conduction_offset_eV": null, "interface_dipole_eV": null}, "definitions": {"valence_offset_eV": "The film's valence edge less the substrate's.", "conduction_offset_eV": "The film's conduction edge less the substrate's.", "work_of_separation_J_per_m2": "The energy to part the interface into two relaxed slabs, with the film still strained.", "shortest_distance_across_A": "The shortest distance between an atom of the substrate and one of the film.", "interface_dipole_eV": "How far joining raises the film's levels against the substrate's, from where a common vacuum level puts them.", "standard_errors": "Rough allowances for tied endings, a field in a slab, charge in r²SCAN's bands or a semimetal's gap on the k-mesh. They aren't statistical, and leave out the method's own error."}, "search": ["the learned potential PET-MAD, with D3's dispersion, relaxed 32 placings, and has a work of separation of 0.61 J/m² for this one", "Bi₂O₂Te ends, before relaxing and in one cell of its face, in O, Bi₂Te at 0.7 Å, O at 1.4 Å, O at 2.9 Å", "PbSe ends, before relaxing and in one cell of its face, in PbSe, PbSe at 2.2 Å"], "other_endings": [], "bonding": "shortest distance across 2.36 Å (Pb–O, the film's atom first); contacts within 1.17 times their covalent radii and 0.7 Å of both atoms' shortest: Pb–O 1.9 per nm² at 2.36–2.38 Å, Se–Bi 1.9 per nm² at 2.81–3.05 Å, Pb–Bi 1.0 per nm² at 3.43 Å", "structure": {"cell_A": [[-5.97, -8.714, 0.0], [5.97, -8.714, 0.0], [0.0, 0.0, 60.48]], "symbols": "O Bi Te Bi O O Bi Te Bi O O Bi Te Bi O O Bi Te Bi O O Bi Te Bi O O Bi Te Bi O O Bi Te Bi O O Bi Te Bi O O Bi Te Bi O O Bi Te Bi O O Bi Te Bi O O Bi Te Bi O O Bi Te Bi O O Bi Te Bi O O Bi Te Bi O O Bi Te Bi O O Bi Te Bi O O Bi Te Bi O O Bi Te Bi O O Bi Te Bi O O Bi Te Bi O O Bi Te Bi O O Bi Te Bi O O Bi Te Bi O Pb Se Pb Se Pb Se Pb Se Pb Se Pb Se Pb Se Pb Se Pb Se Pb Se Pb Se Pb Se Pb Se Pb Se Pb Se Pb Se Pb Se Pb Se Pb Se Pb Se Pb Se Pb Se Pb Se Pb Se Pb Se Pb Se Pb Se Pb Se Pb Se Pb Se Pb Se Pb Se Pb Se Pb Se Pb Se Pb Se Pb Se Pb Se Pb Se Pb Se Pb Se Pb Se Pb Se Pb Se", "substrate_atoms": 120, "positions_from_the_learned_potential_A": [[-0.01, -2.11, 7.49], [-0.01, -4.29, 8.01], [-2.0, -6.99, 8.11], [3.95, -9.98, 8.26], [-2.0, -3.43, 8.79], [-0.0, -4.68, 10.2], [0.0, -6.98, 10.65], [0.01, -1.05, 10.89], [-1.99, -3.88, 11.14], [-1.99, -6.05, 11.65], [0.0, -7.47, 13.07], [3.98, -9.73, 13.68], [0.0, -3.8, 13.8], [-1.99, -6.58, 13.91], [0.0, -0.12, 14.52], [3.98, -10.2, 15.97], [-1.99, -3.74, 16.58], [0.0, -6.52, 16.7], [0.0, -0.59, 16.81], [-0.0, -2.85, 17.42], [-1.99, -4.21, 18.87], [-1.99, -6.47, 19.48], [3.98, -9.25, 19.6], [0.0, -3.32, 19.71], [-0.0, -5.57, 20.32], [-1.99, -6.94, 21.77], [-0.0, -0.48, 22.38], [-1.99, -3.26, 22.5], [0.0, -6.04, 22.61], [0.0, -8.3, 23.22], [-0.0, -0.94, 24.68], [-0.01, -3.18, 25.27], [-1.98, -6.02, 25.45], [3.92, -8.77, 25.49], [3.94, -11.02, 26.08], [-0.05, -3.59, 27.52], [0.13, -5.65, 28.15], [-1.88, -8.88, 28.42], [3.74, -11.23, 28.28], [-0.95, -5.14, 29.89], [-2.0, -10.82, 7.49], [-2.0, -13.01, 8.01], [1.98, -6.99, 8.11], [-4.01, -9.98, 8.26], [1.98, -3.43, 8.79], [-1.99, -13.39, 10.2], [3.98, -6.98, 10.65], [-1.98, -9.76, 10.89], [1.99, -3.88, 11.14], [1.99, -6.05, 11.65], [3.98, -7.47, 13.07], [-3.98, -9.73, 13.68], [-1.99, -12.51, 13.8], [1.99, -6.58, 13.91], [-1.99, -8.84, 14.52], [-3.98, -10.2, 15.97], [1.99, -3.74, 16.58], [3.98, -6.52, 16.7], [-1.99, -9.3, 16.81], [-1.99, -11.56, 17.42], [1.99, -4.21, 18.87], [1.99, -6.47, 19.48], [-3.98, -9.25, 19.6], [-1.99, -12.03, 19.71], [-1.99, -14.29, 20.32], [1.99, -6.94, 21.77], [-1.99, -9.2, 22.38], [1.99, -3.26, 22.5], [3.98, -6.04, 22.61], [3.98, -8.3, 23.22], [-2.0, -9.65, 24.68], [-2.02, -11.87, 25.19], [2.03, -6.02, 25.33], [-3.97, -8.76, 25.49], [-3.98, -11.01, 26.06], [-1.97, -12.33, 27.47], [3.85, -5.76, 27.96], [1.96, -8.89, 28.2], [-3.96, -11.32, 28.39], [2.04, -4.88, 28.82], [1.98, -10.82, 7.49], [1.98, -13.01, 8.01], [-0.01, -15.7, 8.11], [-0.03, -9.98, 8.26], [-0.01, -12.14, 8.79], [1.99, -13.39, 10.2], [-3.98, -6.98, 10.65], [2.0, -9.76, 10.89], [-0.0, -12.59, 11.14], [0.0, -14.76, 11.65], [-3.98, -7.47, 13.07], [-0.0, -9.73, 13.68], [1.99, -12.51, 13.8], [0.0, -15.29, 13.91], [1.99, -8.84, 14.52], [-0.0, -10.2, 15.97], [-0.0, -12.46, 16.58], [-3.98, -6.52, 16.7], [1.99, -9.3, 16.81], [1.99, -11.56, 17.42], [0.0, -12.92, 18.87], [-0.0, -15.18, 19.48], [-0.0, -9.25, 19.6], [1.99, -12.03, 19.71], [1.99, -14.29, 20.32], [0.0, -15.65, 21.77], [1.99, -9.2, 22.38], [-0.0, -11.98, 22.5], [-3.98, -6.04, 22.61], [-3.98, -8.3, 23.22], [2.0, -9.68, 24.63], [1.98, -11.99, 25.2], [0.06, -14.71, 25.54], [0.03, -8.75, 25.53], [0.02, -11.04, 26.06], [1.98, -12.5, 27.59], [1.54, -14.72, 28.39], [-0.07, -0.13, 28.49], [0.02, -11.39, 28.28], [-0.26, -13.8, 29.09], [-0.96, -11.48, 52.94], [-3.95, -11.48, 52.99], [-3.95, -9.31, 51.05], [-0.97, -9.31, 51.02], [-0.97, -11.48, 48.63], [-3.95, -11.49, 48.63], [-3.95, -9.31, 46.54], [-0.97, -9.31, 46.54], [-0.97, -11.49, 44.36], [-3.95, -11.49, 44.36], [-3.95, -9.31, 42.18], [-0.97, -9.31, 42.18], [-0.97, -11.49, 39.99], [-3.95, -11.49, 39.99], [-3.95, -9.31, 37.81], [-0.97, -9.31, 37.81], [-0.96, -11.51, 35.65], [-3.96, -11.39, 35.68], [-3.97, -9.28, 33.35], [-0.96, -9.43, 33.47], [-0.98, -11.52, 31.53], [-3.93, -11.49, 31.43], [-0.96, -7.12, 52.94], [-3.95, -7.13, 52.99], [2.02, -13.66, 51.05], [-0.97, -4.95, 51.02], [-0.97, -7.13, 48.63], [-3.95, -7.13, 48.63], [2.02, -13.67, 46.54], [-0.97, -4.95, 46.54], [-0.97, -7.13, 44.36], [-3.95, -7.13, 44.36], [2.02, -13.67, 42.18], [-0.97, -4.95, 42.18], [-0.97, -7.13, 39.99], [-3.95, -7.13, 39.99], [2.02, -13.67, 37.81], [-0.97, -4.95, 37.81], [-0.97, -7.18, 35.69], [-3.94, -7.11, 35.7], [2.02, -13.58, 33.31], [-0.97, -5.01, 33.47], [-1.07, -7.14, 31.14], [-3.99, -6.91, 31.26], [-0.96, -2.77, 52.94], [2.02, -11.48, 52.99], [2.02, -9.31, 51.05], [5.0, -9.31, 51.02], [-0.97, -2.77, 48.63], [2.02, -11.49, 48.63], [2.02, -9.31, 46.54], [5.0, -9.31, 46.54], [-0.97, -2.77, 44.36], [2.02, -11.49, 44.36], [2.02, -9.31, 42.18], [5.0, -9.31, 42.18], [-0.97, -2.77, 39.99], [2.02, -11.49, 39.99], [2.02, -9.31, 37.81], [5.0, -9.31, 37.81], [-0.97, -2.78, 35.61], [2.03, -11.48, 35.75], [2.04, -9.31, 33.24], [5.02, -9.27, 33.38], [-0.87, -3.23, 31.28], [2.05, -11.5, 31.22], [-0.96, -15.84, 52.94], [2.02, -7.13, 52.99], [2.02, -4.95, 51.05], [-0.97, -13.66, 51.02], [-0.97, -15.84, 48.63], [2.02, -7.13, 48.63], [2.02, -4.95, 46.54], [-0.97, -13.67, 46.54], [-0.97, -15.84, 44.36], [2.02, -7.13, 44.36], [2.02, -4.95, 42.18], [-0.97, -13.67, 42.18], [-0.97, -15.84, 39.99], [2.02, -7.13, 39.99], [2.02, -4.95, 37.81], [-0.97, -13.67, 37.81], [-0.95, -15.91, 35.64], [2.02, -7.15, 35.72], [2.02, -5.07, 33.4], [-0.96, -13.67, 33.39], [-0.99, -15.97, 31.28], [2.0, -7.1, 31.41]], "relaxed_positions_A": [[-0.01, -2.11, 7.49], [-0.01, -4.29, 8.01], [-2.0, -6.99, 8.11], [3.95, -9.98, 8.26], [-2.0, -3.43, 8.79], [-0.0, -4.68, 10.2], [0.0, -6.98, 10.65], [0.01, -1.05, 10.89], [-1.99, -3.88, 11.14], [-1.99, -6.05, 11.65], [0.0, -7.47, 13.07], [3.98, -9.73, 13.68], [0.0, -3.8, 13.8], [-1.99, -6.58, 13.91], [0.0, -0.12, 14.52], [3.98, -10.2, 15.97], [-1.99, -3.74, 16.58], [0.0, -6.52, 16.7], [0.0, -0.59, 16.81], [0.0, -2.85, 17.42], [-1.99, -4.21, 18.87], [-1.99, -6.47, 19.48], [3.98, -9.25, 19.6], [0.0, -3.32, 19.71], [0.0, -5.57, 20.32], [-1.99, -6.94, 21.77], [0.0, -0.48, 22.38], [-1.99, -3.26, 22.5], [0.0, -6.04, 22.61], [0.0, -8.3, 23.22], [0.0, -0.93, 24.67], [0.0, -3.15, 25.3], [-1.98, -6.0, 25.43], [3.92, -8.75, 25.49], [3.97, -10.99, 26.11], [-0.03, -3.58, 27.55], [0.13, -5.63, 28.2], [-1.89, -8.85, 28.39], [3.68, -11.24, 28.31], [-0.99, -5.13, 29.91], [-2.0, -10.82, 7.49], [-2.0, -13.01, 8.01], [1.98, -6.99, 8.11], [-4.01, -9.98, 8.26], [1.98, -3.43, 8.79], [-1.99, -13.39, 10.2], [3.98, -6.98, 10.65], [-1.98, -9.76, 10.89], [1.99, -3.88, 11.14], [1.99, -6.05, 11.65], [3.98, -7.47, 13.07], [-3.98, -9.73, 13.68], [-1.99, -12.51, 13.8], [1.99, -6.58, 13.91], [-1.99, -8.84, 14.52], [-3.98, -10.2, 15.97], [1.99, -3.74, 16.58], [3.98, -6.52, 16.7], [-1.99, -9.3, 16.81], [-1.99, -11.56, 17.42], [1.99, -4.21, 18.87], [1.99, -6.47, 19.48], [-3.98, -9.25, 19.6], [-1.99, -12.03, 19.71], [-1.99, -14.29, 20.32], [1.99, -6.94, 21.77], [-1.99, -9.2, 22.38], [1.99, -3.26, 22.5], [3.98, -6.04, 22.61], [3.98, -8.3, 23.22], [-1.99, -9.64, 24.66], [-2.02, -11.85, 25.21], [2.03, -6.0, 25.35], [-3.97, -8.72, 25.5], [-3.97, -10.99, 26.08], [-1.96, -12.32, 27.51], [3.88, -5.74, 27.99], [1.99, -8.85, 28.17], [-3.95, -11.31, 28.42], [2.05, -4.87, 28.84], [1.98, -10.82, 7.49], [1.98, -13.01, 8.01], [-0.01, -15.7, 8.11], [-0.03, -9.98, 8.26], [-0.01, -12.14, 8.79], [1.99, -13.39, 10.2], [-3.98, -6.98, 10.65], [2.0, -9.76, 10.89], [-0.0, -12.59, 11.14], [0.0, -14.76, 11.65], [-3.98, -7.47, 13.07], [0.0, -9.73, 13.68], [1.99, -12.51, 13.8], [0.0, -15.29, 13.91], [1.99, -8.84, 14.52], [0.0, -10.2, 15.97], [0.0, -12.46, 16.58], [-3.98, -6.52, 16.7], [1.99, -9.3, 16.81], [1.99, -11.56, 17.42], [0.0, -12.92, 18.87], [0.0, -15.18, 19.48], [0.0, -9.25, 19.6], [1.99, -12.03, 19.71], [1.99, -14.29, 20.32], [0.0, -15.65, 21.77], [1.99, -9.2, 22.38], [0.0, -11.98, 22.5], [-3.98, -6.04, 22.61], [-3.98, -8.3, 23.22], [2.0, -9.66, 24.63], [1.98, -12.01, 25.25], [0.05, -14.68, 25.5], [0.03, -8.73, 25.54], [0.01, -11.03, 26.08], [2.0, -12.39, 27.55], [1.54, -14.89, 28.7], [-0.02, -0.04, 28.45], [0.04, -11.41, 28.31], [-0.24, -13.79, 29.14], [-0.97, -11.49, 52.94], [-3.96, -11.5, 52.99], [-3.96, -9.32, 51.05], [-0.97, -9.32, 51.01], [-0.97, -11.5, 48.62], [-3.95, -11.5, 48.63], [-3.96, -9.32, 46.54], [-0.97, -9.32, 46.54], [-0.97, -11.5, 44.36], [-3.96, -11.5, 44.36], [-3.96, -9.32, 42.17], [-0.97, -9.32, 42.17], [-0.97, -11.5, 39.99], [-3.96, -11.5, 39.99], [-3.96, -9.32, 37.81], [-0.97, -9.32, 37.81], [-0.98, -11.51, 35.7], [-3.97, -11.42, 35.67], [-4.0, -9.34, 33.45], [-0.99, -9.44, 33.46], [-1.05, -11.56, 31.55], [-3.95, -11.49, 31.47], [-0.97, -7.14, 52.94], [-3.96, -7.14, 52.99], [2.01, -13.68, 51.05], [-0.97, -4.96, 51.01], [-0.97, -7.14, 48.62], [-3.95, -7.14, 48.63], [2.01, -13.68, 46.54], [-0.97, -4.96, 46.54], [-0.97, -7.14, 44.36], [-3.96, -7.14, 44.36], [2.01, -13.68, 42.17], [-0.97, -4.96, 42.17], [-0.97, -7.14, 39.99], [-3.96, -7.14, 39.99], [2.01, -13.68, 37.81], [-0.97, -4.96, 37.81], [-0.99, -7.2, 35.72], [-3.96, -7.09, 35.66], [1.98, -13.53, 33.37], [-1.01, -5.05, 33.48], [-1.07, -7.14, 31.2], [-4.03, -6.95, 31.37], [-0.97, -2.78, 52.94], [2.01, -11.5, 52.99], [2.01, -9.32, 51.05], [5.0, -9.32, 51.01], [-0.97, -2.78, 48.62], [2.02, -11.5, 48.63], [2.01, -9.32, 46.54], [5.0, -9.32, 46.54], [-0.97, -2.79, 44.36], [2.01, -11.5, 44.36], [2.01, -9.32, 42.17], [5.0, -9.32, 42.17], [-0.97, -2.79, 39.99], [2.01, -11.5, 39.99], [2.01, -9.32, 37.81], [5.0, -9.32, 37.81], [-1.0, -2.8, 35.68], [2.01, -11.47, 35.72], [1.99, -9.34, 33.25], [4.98, -9.32, 33.42], [-0.91, -3.24, 31.33], [2.04, -11.5, 31.14], [-0.97, -15.85, 52.94], [2.01, -7.14, 52.99], [2.01, -4.96, 51.05], [-0.97, -13.68, 51.01], [-0.97, -15.85, 48.62], [2.02, -7.14, 48.63], [2.01, -4.96, 46.54], [-0.97, -13.68, 46.54], [-0.97, -15.86, 44.36], [2.01, -7.14, 44.36], [2.01, -4.96, 42.17], [-0.97, -13.68, 42.17], [-0.97, -15.86, 39.99], [2.01, -7.14, 39.99], [2.01, -4.96, 37.81], [-0.97, -13.68, 37.81], [-0.97, -15.92, 35.69], [2.0, -7.17, 35.69], [1.98, -5.07, 33.46], [-0.99, -13.71, 33.42], [-1.1, -15.97, 31.41], [1.96, -7.08, 31.44]], "largest_force_eV_per_A": 0.047}, "notes_on_the_results": {"warnings": ["Spin–orbit coupling may close or invert Bi₂O₂Te's gap, so its edges may be out by a few tenths of an eV.", "Spin–orbit coupling may close or invert PbSe's gap, so its edges may be out by a few tenths of an eV.", "The joined cell has rearranged, moving an atom of O in Bi₂O₂Te by 1.3 Å, and another search could end elsewhere.", "The crystals have begun to react or mix, and the values include that. These atoms have lost at least half of their shortest bonds to their own crystal, and are bonded to the other: 1 O of Bi₂O₂Te (from Bi to Pb).", "The comparison with measurements had no search of the whole zone, and took every spin–orbit shift from r²SCAN, so it doesn't test how the edges of Bi₂O₂Te and PbSe are found here."], "why_null": "Values of valence_offset_eV, conduction_offset_eV, interface_dipole_eV and alignment that aren't known to be sound are left out."}, "run_times": ["structure search with the learned potential PET-MAD and D3 (208 atoms): 476 s on 16 vCPUs (AMD EPYC).", "r²SCAN+rVV10 potentials and edges of a bulk crystal in our DFT code, 2 runs (2 to 5 atoms): 4 to 5 s each on 16 vCPUs (AMD EPYC, Intel Xeon).", "HSE06 band edges of a bulk crystal in our DFT code, 2 runs (2 to 5 atoms): 6 s each on 16 vCPUs (AMD EPYC).", "r²SCAN+rVV10 relaxation of a slab in our DFT code, 3 runs (88 to 208 atoms): 136 to 1,178 s each on 16 vCPUs (AMD EPYC).", "r²SCAN+rVV10 single point of a slab in our DFT code, 3 runs (88 to 208 atoms): 77 to 734 s each on 16 vCPUs (Intel Xeon).", "HSE06 band edges of Bi₂O₂Te, at listed points and over the zone, in our DFT code (5 atoms): 12 s on 16 vCPUs (AMD EPYC).", "HSE06 band edges of Bi₂O₂Te over the zone, without and with spin–orbit coupling, each started from r²SCAN, in our DFT code (5 atoms): 234 s on 16 vCPUs (Intel Xeon).", "HSE06 band edges of PbSe, at listed points and over the zone, in our DFT code (2 atoms): 9 s on 16 vCPUs (Intel Xeon).", "HSE06 band edges of PbSe over the zone, without and with spin–orbit coupling, each started from r²SCAN, in our DFT code (2 atoms): 41 s on 16 vCPUs (Intel Xeon)."]}